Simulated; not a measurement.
{"material": "I4₁/amd TiO₂(112) on Fd-3m La₂Sn₂O₇(100)", "family": "junctions of semiconductors and insulators", "design": {"substrate": "La2Sn2O7", "film": "TiO2 I4_1/amd", "fit": 1}, "method": "One abrupt interface between two stoichiometric slabs in vacuum, at 0 K, with the film strained to the substrate. Indices are on the axes of each space group's standard setting. Each crystal was relaxed beforehand in r²SCAN+rVV10 in VASP. The learned potential PET-MAD ranked its faces and endings, and with D3 chose the arrangement, and but for magnetic metals and some other magnets set the film's thinning and inner displacements and each slab's far face, which DFT holds as they are. r²SCAN+rVV10 in our DFT code (PAW, 480 eV, dipole correction) relaxed up to 6 Å on each side of the interface, and the same atoms of each slab alone, for up to three pairs of endings. The values are those of the pair with the highest work of separation less the cost of its two cuts, which is the potential's less what the bare slabs gain in DFT. Band edges are those of the unstrained bulk crystals in HSE06, plus any spin–orbit shift from r²SCAN in VASP, lined up by the atoms' potentials in each slab's middle, and followed to the interface along any field there.", "check_against_measurements": {"summary": "The valence offsets were compared with published measurements on 103 pairs, whatever face was measured, and the conduction offsets on 40, many of them derived from measured gaps. They were 0.91 and 0.93 eV off (root mean square). Half of the valence offsets were within 0.38 eV, but 19 missed by over 1 eV, and the worst by 3.9 eV. Sorted afterwards, those with a face that is said to be made neutral by a partly filled plane, or with a warning of a field, did no better than predicting no change, and those with a gap of over 6 eV were about 1.2 eV off. The work and the dipole are unchecked. About a fifth of the library was added after this comparison: most of its magnets, ordered alloys and semimetals, every crystal of over 24 atoms, and those with Pr, Nd or a noble gas.", "properties": {"valence offset": {"bar": "missed, with a mean error in a change of 0.92 eV, against a bar of 0.35 and 1.76 for predicting no change", "least_change_taken_as_resolved": "0.95 eV"}, "conduction offset": {"bar": "missed, with a mean error in a change of 0.70 eV, against a bar of 0.35 and 1.42 for predicting no change", "least_change_taken_as_resolved": "0.95 eV"}}}, "known_limit": "Our DFT code often warns that a k-mesh, which is shifted off Γ, lacks the crystal's symmetry. For 107 bulk crystals with that warning, the HSE06 gaps were within 0.1 eV of VASP's. Its effect on the slabs is untested.", "warnings": ["Nothing tests how far the two crystals would react in time, or whether this interface could be grown. Other faces, endings or oxygen contents can give very different values."], "caution": "Some of these results are doubtful; see the notes after them.", "substrate": {"formula": "La2Sn2O7", "space_group": "Fd-3m", "lattice_lengths_A": [10.705, 10.705, 10.705], "face": "(100)", "cells_in_the_ending": 1, "outer_planes_before_relaxing": "O₂, LaSn at 1.3 Å, O at 2.2 Å, O₃ at 2.7 Å (the cut goes through a plane of O₅, and leaves it partly filled, with O₂)", "on_the_relaxed_bare_face": "each element's outermost atom lies at a depth of 0.0 Å for O, 0.9 Å for La and 1.0 Å for Sn", "hse06_gap_eV": 4.44, "r2scan_rvv10_gap_without_spin_orbit_coupling_eV": 3.54, "spin_orbit_coupling_included": true, "bare_ionisation_energy_eV": 8.77, "bare_electron_affinity_eV": 4.33}, "film": {"formula": "TiO2", "space_group": "I4_1/amd", "lattice_lengths_A": [3.785, 3.785, 9.516], "face": "(112)", "cells_in_the_ending": 1, "outer_planes_before_relaxing": "O₂, Ti₂ at 1.0 Å, O₂ at 1.9 Å, O₂ at 2.3 Å", "on_the_relaxed_bare_face": "each element's outermost atom lies at a depth of 0.0 Å for O and 1.0 Å for Ti", "note": "The lattice lengths are the unstrained crystal's, and the bare levels the strained film's.", "hse06_gap_eV": 3.59, "r2scan_rvv10_gap_without_spin_orbit_coupling_eV": 2.48, "spin_orbit_coupling_included": false, "bare_ionisation_energy_eV": 8.79, "bare_electron_affinity_eV": 5.2}, "fit": "2 cells of TiO₂(112) on 1 of La₂Sn₂O₇(100), with [3-1-1] along [011], in 57.3 Å² and 173 atoms; the film is strained by +0.0% and −2.0% in the plane and +1.2% along its normal", "values": {"valence_offset_eV": 1.14, "conduction_offset_eV": 0.29, "work_of_separation_J_per_m2": 1.46, "shortest_distance_across_A": 1.87, "interface_dipole_eV": 1.16, "alignment": "staggered (type II), with the lower conduction edge in La₂Sn₂O₇ and the higher valence edge in TiO₂"}, "standard_errors": {}, "definitions": {"valence_offset_eV": "The film's valence edge less the substrate's.", "conduction_offset_eV": "The film's conduction edge less the substrate's.", "work_of_separation_J_per_m2": "The energy to part the interface into two relaxed slabs, with the film still strained.", "shortest_distance_across_A": "The shortest distance between an atom of the substrate and one of the film.", "interface_dipole_eV": "How far joining raises the film's levels against the substrate's, from where a common vacuum level puts them."}, "search": ["the learned potential PET-MAD, with D3's dispersion, relaxed 64 placings of 3 pairs of endings, and has a work of separation of 1.53 J/m² for this one", "La₂Sn₂O₇ ends, before relaxing and in one cell of its face, in O₂, LaSn at 1.3 Å, O at 2.2 Å, O₃ at 2.7 Å (the cut goes through a plane of O₅, and leaves it partly filled, with O₂)", "TiO₂ ends, before relaxing and in one cell of its face, in O₂, Ti₂ at 1.0 Å, O₂ at 1.9 Å, O₂ at 2.3 Å"], "other_endings": ["in the same DFT with La₂Sn₂O₇ ending in O, LaSn at 1.3 Å, O at 2.2 Å, O₄ at 2.7 Å (the cut goes through a plane of O₅, and leaves it partly filled, with O), which ranks 0.29 J/m² behind: valence offset −1.36 eV, conduction offset −2.21 eV, dipole +0.53 eV and work of separation 1.10 J/m², with a bare ionisation energy of 6.91 eV for La₂Sn₂O₇ and Ti–O nearest across (its joined cell's furthest atom, of O, moved 1.03 Å)", "in the same DFT with La₂Sn₂O₇ ending in LaSn, O at 0.9 Å, O₅ at 1.3 Å, O at 1.8 Å (the cut goes through a plane of La₂Sn₂, and leaves it partly filled, with LaSn), which ranks 0.43 J/m² behind: valence offset −2.00 eV, conduction offset −2.84 eV, dipole +1.08 eV and work of separation 1.07 J/m², with a bare ionisation energy of 5.72 eV for La₂Sn₂O₇ and Ti–O nearest across (its joined cell's furthest atom, of O, moved 1.86 Å; less sure, for a field in a slab, states deep in a bare slab's gap and a rearranged joined cell)"], "bonding": "shortest distance across 1.87 Å (Ti–O, the film's atom first); contacts within 1.17 times their covalent radii and 0.7 Å of both atoms' shortest: Ti–O 5.2 per nm² at 1.87–2.43 Å, O–Sn 1.7 per nm² at 2.07 Å, O–La 3.5 per nm² at 2.30–2.94 Å", "structure": {"cell_A": [[7.569, 0.0, 0.0], [0.0, 7.569, 0.0], [0.0, 0.0, 53.76]], "symbols": "O O La Sn O O O O O La La Sn Sn O O O O O O O La La Sn Sn O O O O O O O La La Sn Sn O O O O O O O La La Sn Sn O O O O O O O La La Sn Sn O O O O O O O La La Sn Sn O O O O O La Sn O O O O Ti Ti O O O O Ti Ti O O O O Ti Ti O O O O Ti Ti O O O O Ti Ti O O O O Ti Ti O O O O Ti Ti O O O O Ti Ti O O O O Ti Ti O O O O Ti Ti O O O O Ti Ti O O O O Ti Ti O O O O Ti Ti O O O O Ti Ti O O O O Ti Ti O O O O Ti Ti O O", "substrate_atoms": 77, "positions_from_the_learned_potential_A": [[5.46, 5.88, 7.09], [2.1, 5.89, 7.1], [7.56, 5.44, 7.94], [3.78, 5.92, 8.11], [3.78, 0.03, 9.29], [7.57, 7.16, 9.44], [2.34, 5.16, 9.58], [5.23, 5.17, 9.58], [0.0, 3.72, 10.03], [5.69, 7.43, 10.66], [1.87, 7.43, 10.66], [1.82, 3.87, 10.97], [5.74, 3.87, 10.97], [3.78, 3.66, 11.7], [3.78, 7.54, 12.17], [6.01, 5.38, 12.25], [1.55, 2.18, 12.06], [6.02, 2.19, 12.06], [1.56, 5.38, 12.25], [7.57, 0.01, 12.68], [3.78, 1.85, 13.46], [3.78, 5.71, 13.52], [7.57, 5.73, 13.56], [7.57, 1.87, 13.49], [0.0, 3.78, 14.37], [3.78, 3.78, 14.84], [1.55, 6.02, 14.84], [6.02, 1.55, 14.84], [1.55, 1.55, 14.84], [6.02, 6.02, 14.84], [3.78, 0.0, 15.32], [1.89, 3.78, 16.18], [5.68, 3.78, 16.18], [5.68, 0.0, 16.18], [1.89, 0.0, 16.18], [0.0, 7.57, 17.04], [7.57, 3.78, 17.52], [2.23, 1.55, 17.52], [5.34, 6.02, 17.52], [2.23, 6.02, 17.52], [5.34, 1.55, 17.52], [3.78, 3.78, 18.0], [0.0, 5.68, 18.86], [0.0, 1.89, 18.86], [3.78, 1.89, 18.86], [3.78, 5.68, 18.86], [3.78, 0.0, 19.72], [0.0, 7.57, 20.2], [5.34, 2.23, 20.2], [2.23, 5.34, 20.2], [5.34, 5.34, 20.2], [2.23, 2.23, 20.2], [0.0, 3.78, 20.67], [5.63, 7.57, 21.5], [1.94, 0.0, 21.54], [1.92, 3.78, 21.54], [5.63, 3.79, 21.49], [3.78, 3.78, 22.34], [3.81, 7.56, 22.85], [5.95, 5.36, 22.83], [1.62, 2.22, 22.96], [5.98, 2.21, 22.81], [1.62, 5.35, 22.96], [0.1, 7.57, 23.36], [3.89, 1.91, 24.34], [3.85, 5.68, 24.39], [7.51, 5.61, 24.05], [7.51, 1.95, 24.06], [0.13, 3.78, 24.91], [4.34, 3.79, 25.39], [6.32, 1.49, 25.57], [6.38, 6.05, 25.61], [3.97, 0.03, 25.71], [6.09, 3.81, 26.9], [5.65, 7.53, 26.87], [4.99, 5.87, 27.87], [5.27, 1.64, 28.01], [0.13, 4.86, 46.67], [1.2, 2.14, 46.67], [2.79, 2.07, 45.67], [0.2, 3.27, 45.67], [6.33, 4.44, 44.64], [1.62, 3.52, 44.64], [3.03, 5.81, 44.43], [4.03, 3.03, 44.43], [1.87, 6.97, 43.37], [2.87, 4.19, 43.37], [1.64, 5.38, 42.38], [4.46, 4.43, 42.39], [2.14, 2.98, 42.02], [6.86, 3.91, 42.01], [0.97, 4.19, 41.03], [1.87, 1.31, 41.03], [0.71, 2.55, 40.03], [3.51, 1.57, 40.04], [4.92, 3.93, 39.68], [2.12, 4.91, 39.67], [3.77, 5.17, 38.67], [0.88, 6.07, 38.67], [3.51, 3.54, 37.67], [2.52, 6.34, 37.68], [0.15, 4.91, 37.32], [1.14, 2.11, 37.31], [2.79, 2.37, 36.31], [7.47, 3.27, 36.31], [2.53, 0.73, 35.31], [1.54, 3.53, 35.32], [2.95, 5.9, 34.96], [3.94, 3.09, 34.95], [1.8, 7.14, 33.95], [2.7, 4.25, 33.95], [1.51, 5.48, 32.99], [4.34, 4.53, 32.95], [2.06, 3.09, 32.59], [6.74, 4.09, 32.6], [0.84, 4.35, 31.53], [1.69, 1.5, 31.69], [0.54, 2.66, 30.72], [3.24, 1.55, 30.52], [4.87, 4.01, 30.22], [2.04, 5.08, 30.32], [3.63, 5.33, 29.0], [0.87, 6.36, 29.33], [3.48, 3.62, 28.23], [2.27, 6.25, 28.15], [3.92, 1.07, 46.67], [4.99, 5.93, 46.67], [6.58, 5.86, 45.67], [3.98, 7.05, 45.67], [2.54, 0.66, 44.64], [5.4, 7.3, 44.64], [6.81, 2.03, 44.43], [0.25, 6.81, 44.43], [5.65, 3.18, 43.37], [6.66, 0.4, 43.37], [5.42, 1.6, 42.38], [0.68, 0.64, 42.39], [5.93, 6.76, 42.02], [3.08, 0.13, 42.01], [4.75, 0.41, 41.03], [5.65, 5.09, 41.03], [4.5, 6.34, 40.03], [7.29, 5.35, 40.04], [1.14, 0.15, 39.68], [5.91, 1.13, 39.67], [7.55, 1.39, 38.67], [4.67, 2.29, 38.67], [7.3, 7.32, 37.67], [6.31, 2.55, 37.68], [3.94, 1.13, 37.32], [4.92, 5.89, 37.31], [6.57, 6.16, 36.31], [3.68, 7.06, 36.31], [6.32, 4.52, 35.31], [5.33, 7.32, 35.32], [6.74, 2.11, 34.96], [0.16, 6.88, 34.95], [5.59, 3.36, 33.95], [6.49, 0.47, 33.95], [5.29, 1.68, 33.03], [0.55, 0.74, 32.98], [5.82, 6.86, 32.56], [2.97, 0.27, 32.62], [4.62, 0.46, 31.6], [5.51, 5.19, 31.55], [4.39, 6.47, 30.55], [7.16, 5.4, 30.47], [1.01, 0.31, 30.25], [5.74, 1.43, 30.43], [7.26, 1.5, 29.28], [4.3, 2.46, 29.4], [7.25, 7.4, 28.19], [0.13, 2.77, 28.19]], "relaxed_positions_A": [[5.46, 5.88, 7.09], [2.1, 5.89, 7.1], [7.56, 5.44, 7.94], [3.78, 5.92, 8.11], [3.78, 0.03, 9.29], [7.57, 7.16, 9.44], [2.34, 5.16, 9.58], [5.23, 5.17, 9.58], [0.0, 3.72, 10.03], [5.69, 7.43, 10.66], [1.87, 7.43, 10.66], [1.82, 3.87, 10.97], [5.74, 3.87, 10.97], [3.78, 3.66, 11.7], [3.78, 7.54, 12.17], [6.01, 5.38, 12.25], [1.55, 2.18, 12.06], [6.02, 2.19, 12.06], [1.56, 5.38, 12.25], [7.57, 0.01, 12.68], [3.78, 1.85, 13.46], [3.78, 5.71, 13.52], [7.57, 5.73, 13.56], [7.57, 1.87, 13.49], [0.0, 3.78, 14.37], [3.78, 3.78, 14.84], [1.55, 6.02, 14.84], [6.02, 1.55, 14.84], [1.55, 1.55, 14.84], [6.02, 6.02, 14.84], [3.78, 0.0, 15.32], [1.89, 3.78, 16.18], [5.68, 3.78, 16.18], [5.68, 0.0, 16.18], [1.89, 0.0, 16.18], [0.0, 7.57, 17.04], [7.57, 3.78, 17.52], [2.23, 1.55, 17.52], [5.34, 6.02, 17.52], [2.23, 6.02, 17.52], [5.34, 1.55, 17.52], [3.78, 3.78, 18.0], [0.0, 5.68, 18.86], [0.0, 1.89, 18.86], [3.78, 1.89, 18.86], [3.78, 5.68, 18.86], [3.78, 0.0, 19.72], [0.0, 7.57, 20.2], [5.34, 2.23, 20.2], [2.23, 5.34, 20.2], [5.34, 5.34, 20.2], [2.23, 2.23, 20.2], [0.0, 3.78, 20.67], [5.63, 7.57, 21.51], [1.94, 0.0, 21.56], [1.92, 3.78, 21.54], [5.63, 3.79, 21.5], [3.78, 3.78, 22.34], [3.81, 7.56, 22.86], [5.96, 5.36, 22.81], [1.61, 2.21, 22.96], [5.98, 2.21, 22.8], [1.62, 5.36, 22.95], [0.11, 7.57, 23.35], [3.9, 1.91, 24.35], [3.85, 5.68, 24.41], [7.5, 5.62, 24.05], [7.5, 1.95, 24.07], [0.12, 3.79, 24.89], [4.38, 3.79, 25.36], [6.32, 1.49, 25.57], [6.38, 6.06, 25.6], [3.98, 0.03, 25.7], [6.1, 3.84, 26.93], [5.65, 7.54, 26.88], [4.97, 5.87, 27.84], [5.25, 1.66, 27.96], [0.15, 4.85, 46.67], [1.22, 2.14, 46.67], [2.81, 2.07, 45.68], [0.21, 3.26, 45.68], [6.34, 4.44, 44.65], [1.63, 3.52, 44.65], [3.04, 5.81, 44.44], [4.04, 3.02, 44.43], [1.88, 6.96, 43.38], [2.89, 4.18, 43.38], [1.65, 5.38, 42.39], [4.48, 4.42, 42.39], [2.16, 2.97, 42.02], [6.88, 3.91, 42.01], [0.98, 4.19, 41.03], [1.88, 1.3, 41.04], [0.73, 2.55, 40.03], [3.52, 1.56, 40.04], [4.93, 3.93, 39.68], [2.14, 4.91, 39.67], [3.78, 5.17, 38.67], [0.9, 6.07, 38.68], [3.53, 3.53, 37.67], [2.54, 6.33, 37.68], [0.17, 4.91, 37.32], [1.15, 2.1, 37.31], [2.8, 2.37, 36.31], [7.48, 3.27, 36.31], [2.55, 0.73, 35.31], [1.56, 3.53, 35.32], [2.97, 5.89, 34.96], [3.96, 3.09, 34.95], [1.82, 7.14, 33.95], [2.72, 4.25, 33.95], [1.52, 5.48, 32.98], [4.35, 4.52, 32.93], [2.06, 3.09, 32.59], [6.75, 4.1, 32.59], [0.84, 4.35, 31.54], [1.7, 1.51, 31.69], [0.55, 2.65, 30.72], [3.25, 1.56, 30.52], [4.9, 4.01, 30.18], [2.05, 5.09, 30.32], [3.6, 5.32, 29.0], [0.87, 6.35, 29.34], [3.46, 3.63, 28.22], [2.24, 6.22, 28.12], [3.93, 1.07, 46.67], [5.0, 5.92, 46.67], [6.59, 5.85, 45.68], [4.0, 7.04, 45.68], [2.56, 0.65, 44.65], [5.42, 7.3, 44.65], [6.83, 2.02, 44.44], [0.26, 6.81, 44.43], [5.67, 3.18, 43.38], [6.67, 0.4, 43.38], [5.43, 1.59, 42.39], [0.69, 0.64, 42.39], [5.94, 6.76, 42.02], [3.09, 0.12, 42.01], [4.77, 0.4, 41.03], [5.66, 5.09, 41.04], [4.51, 6.33, 40.03], [7.31, 5.35, 40.04], [1.15, 0.14, 39.68], [5.92, 1.12, 39.67], [7.57, 1.39, 38.67], [4.68, 2.28, 38.68], [7.31, 7.32, 37.67], [6.32, 2.55, 37.68], [3.95, 1.13, 37.32], [4.94, 5.89, 37.31], [6.59, 6.15, 36.31], [3.7, 7.05, 36.31], [6.33, 4.51, 35.31], [5.34, 7.31, 35.32], [6.75, 2.11, 34.96], [0.17, 6.87, 34.95], [5.6, 3.35, 33.95], [6.5, 0.46, 33.95], [5.3, 1.68, 33.01], [0.57, 0.73, 32.97], [5.83, 6.86, 32.55], [2.98, 0.27, 32.6], [4.63, 0.46, 31.6], [5.5, 5.2, 31.55], [4.4, 6.47, 30.54], [7.16, 5.39, 30.45], [1.02, 0.31, 30.24], [5.75, 1.42, 30.4], [7.28, 1.51, 29.29], [4.31, 2.47, 29.39], [7.25, 7.41, 28.19], [0.14, 2.77, 28.17]], "largest_force_eV_per_A": 0.033}, "notes_on_the_results": {"warnings": ["Alone, the slab of La₂Sn₂O₇ has states deep in its gap, as a face that isn't fully reconstructed does. Its bare levels, the dipole and the work may therefore be far from a real surface's, and so may the line-up where the crystals hardly bond.", "The joined cell has rearranged, moving an atom of O in TiO₂ by 1.5 Å, and another search could end elsewhere.", "The crystals have begun to react or mix, and the values include that. These atoms have lost at least half of their shortest bonds to their own crystal, and are bonded to the other: 1 O of TiO₂ (from Ti to La)."]}, "run_times": ["structure search with the learned potential PET-MAD and D3 (173 atoms): 616 s on 16 vCPUs (AMD EPYC).", "r²SCAN+rVV10 potentials and edges of a bulk crystal in our DFT code, 2 runs (6 to 22 atoms): 7 s each on 16 vCPUs (AMD EPYC, Intel Xeon).", "HSE06 band edges of a bulk crystal in our DFT code (22 atoms): 20 s on 60 vCPUs (AMD EPYC).", "HSE06 band edges of a bulk crystal in our DFT code (6 atoms): 8 s on 16 vCPUs (AMD EPYC).", "r²SCAN+rVV10 relaxation of a slab in our DFT code, 8 runs (77 to 173 atoms): 47 to 1,511 s each on 16 vCPUs (AMD EPYC, Intel Xeon).", "r²SCAN+rVV10 single point of a slab in our DFT code, 7 runs (77 to 173 atoms): 52 to 579 s each on 16 vCPUs (AMD EPYC, Intel Xeon)."]}